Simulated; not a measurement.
{"property": "nucleation of a metal on a surface: a small cluster, flat against heaped", "metal": "Ta", "atoms": 5, "substrate": "Ru(0001)", "series": ["Ta clusters on Ru(0001), by the number of atoms", "Clusters of 5 atoms on Ru(0001), by the metal", "Clusters of 5 Ta atoms, by the substrate"], "slab": "The slab was cut from the bulk crystal, and its lowest 32 atoms are held. Its cell has 64 atoms.", "method": "Plane-wave PAW DFT, with a dipole correction, a 3×3 k-mesh and 0.15 eV of Gaussian smearing, from which the energies are extrapolated to none. r²SCAN+rVV10 (cutoff 450 eV) chose the structures. RPBE (420 eV) and PBEsol (420 eV) relaxed those again wherever they give a value, with no wider search. Each of these has its own lattice constant, with r²SCAN+rVV10's c/a. In the DFT code each final energy had a search for lower electronic states with collinear spins, which doesn't try every magnetic order. There is no spin–orbit, zero-point or thermal term, and no vibrations were calculated. The free atom is in each method's lowest state, which needn't be the real atom's.", "search": "The learned potentials PET-MAD-S v1.6.0 and PET-OMat-S v1.0.0 (with D3) relaxed 200 random, grown and altered starts, and any that split or came within 4.3 Å of its periodic image was dropped. r²SCAN+rVV10 at 450 eV on a 2×2 k-mesh shifted off Γ began to relax 10 of their low structures, and went on with 3, of which 2 had the full settings. A potential also chose some of the relaxations' steps, but every structure here ends on DFT's own forces (at most 0.06 eV/Å, or 0.08 in the other relaxed methods).", "definitions": "A cluster is heaped if an atom sits on top of others, or stands over 1.2 Å above one and clearly further from the slab, so an upright one counts. Any other is called flat, and can be tilted, puckered or even three-dimensional. Either may be a saddle. One under which a bond of the slab has parted counts apart, as reacted. Reactions, alloying and defects weren't searched for. But for their difference, the energies are of the lower of flat and heaped, and a positive binding is a gain.", "known_errors": "This method missed our own marks against measurements. In r²SCAN+rVV10, dimers' binding on metals had a median error of 47% (0.09 eV; always guessing the measured median gives 34%), too strong in 6 of 14, with the right sign in 10 of 11 changes over 0.1 eV. Lone atoms' binding, nearly all on metals, had a median error of 26% (0.53 eV; always guessing the measured median gives 15%), too strong in 21 of 26, with the right sign in 48 of 62 changes over 0.1 eV. Whether the flat cluster of six is the lower gave the observed wetting in 50 of 59 pairs, and wrongly said 'wets' in 9 and 'does not wet' in 0, while guessing that metals alone are wetted gets 50. No nitride, silica or passivated face was among these. A search of twice the effort from another seed, on 25 random pairs of this sort, ended over 0.1 eV lower for 8 of 129 structures and as much higher for 1 (by at most 1.2 eV, or 11% of that one's binding against free atoms). It found 6 forms that the first hadn't, and missed 3. With a denser mesh (and a metal one layer thicker) or a wider sheet, the binding per atom of 12 clusters of four against free atoms moved by at most 0.09 eV (2%). Heaped less flat moved by at most 0.11 eV (10% of its mean size), but for one case whose new search missed the lowest heap, by 2.0 eV.", "doubts": ["Some of these results are doubtful; see the notes after them."], "energies_eV": {"heaped less flat, for the whole cluster (positive if flat is lower)": {"r²SCAN+rVV10": 1.54, "RPBE": 1.2, "PBEsol": 1.38}, "binding per atom, against lone adatoms": {"r²SCAN+rVV10": -0.11, "RPBE": -0.11, "PBEsol": -0.09}, "binding of the last atom, against a lone adatom": {"r²SCAN+rVV10": -0.09, "RPBE": -0.09, "PBEsol": -0.02}, "energy per atom over the bulk metal": {"r²SCAN+rVV10": 0.37, "RPBE": 0.38, "PBEsol": 0.4}, "binding per atom, against free atoms": {"r²SCAN+rVV10": 7.94, "RPBE": 7.1, "PBEsol": 8.54}, "binding against two clusters, of 3 and 2 atoms": {"r²SCAN+rVV10": -0.09, "RPBE": -0.15, "PBEsol": -0.02}}, "agreement_on_the_sign": {"heaped less flat, for the whole cluster (positive if flat is lower)": "all 3 methods agree", "binding per atom, against lone adatoms": "all 3 methods agree"}, "structures_in_r²SCAN+rVV10": {"surface_cell_ang": [[10.79, 0.0], [5.39, 9.34]], "flat": {"shape": "planar", "raised_atoms": 0, "distances_between_neighbours_ang": [2.73, 2.73, 2.9, 2.9, 3.13, 3.13, 3.18], "each_atom's_nearest_in_the_slab_ang": ["Ru 2.37, Ru 2.46", "Ru 2.40, Ru 2.74, Ru 2.74", "Ru 2.39, Ru 2.40, Ru 2.50", "Ru 2.37, Ru 2.46", "Ru 2.39, Ru 2.40, Ru 2.50"], "heights_over_the_clean_slab's_highest_atom_but_H_ang": [2.05, 2.19, 1.93, 2.04, 1.93], "largest_move_of_a_slab_atom_but_H_ang": 0.19, "bader_charge_e": 3.16, "atoms'_Hirshfeld_moments_muB": [0.0, 0.0, 0.0, 0.0, 0.0], "moment_of_the_cell_muB": 0.0, "work_function_eV": 3.35, "binding_within_the_cluster_lifted_off_and_frozen_eV": 13.81, "binding_of_that_frozen_cluster_to_the_slab_eV": 25.88, "distance_to_its_periodic_image_ang": 5.2, "atoms_from_its_middle_ang": ["Ta -0.59 -2.18 0.02", "Ta 0.54 0.31 0.16", "Ta 2.52 -1.79 -0.10", "Ta -2.18 0.58 0.02", "Ta -0.29 3.07 -0.10"], "nearest_slab_atoms_ang": ["Ru -3.18 -0.28 -1.95", "Ru -1.83 -2.61 -1.95", "Ru 1.01 2.10 -1.86", "Ru 2.32 -0.18 -1.86", "Ru -0.41 4.52 -2.00", "Ru 3.71 -2.62 -2.00", "Ru -0.45 -0.26 -1.95", "Ru -1.81 2.14 -1.85", "Ru 0.95 -2.64 -1.85"]}, "heaped": {"shape": "three-dimensional", "raised_atoms": 1, "distances_between_neighbours_ang": [2.66, 2.66, 2.7, 2.7, 2.94, 2.94, 2.95, 2.96], "each_atom's_nearest_in_the_slab_ang": ["Ru 2.48, Ru 2.49, Ru 2.53", "Ru 2.47, Ru 2.51, Ru 2.58", "Ru 2.47, Ru 2.51, Ru 2.57", "Ru 3.94", "Ru 2.48, Ru 2.49, Ru 2.53"], "heights_over_the_clean_slab's_highest_atom_but_H_ang": [2.01, 2.08, 2.08, 3.73, 2.01], "largest_move_of_a_slab_atom_but_H_ang": 0.27, "bader_charge_e": 2.74, "atoms'_Hirshfeld_moments_muB": [0.0, 0.0, 0.0, 0.5, 0.0], "moment_of_the_cell_muB": 0.7, "work_function_eV": 3.49, "binding_within_the_cluster_lifted_off_and_frozen_eV": 17.99, "binding_of_that_frozen_cluster_to_the_slab_eV": 20.16, "distance_to_its_periodic_image_ang": 6.9, "atoms_from_its_middle_ang": ["Ta -2.01 -0.54 -0.37", "Ta 0.53 -2.02 -0.30", "Ta 2.01 0.55 -0.30", "Ta 0.00 0.00 1.35", "Ta -0.53 2.01 -0.37"], "nearest_slab_atoms_ang": ["Ru 0.75 1.19 -2.33", "Ru -0.65 -1.24 -2.33", "Ru -2.03 1.17 -2.18", "Ru 2.05 -1.18 -2.12", "Ru -0.66 3.59 -2.35", "Ru -3.43 -1.22 -2.35", "Ru 3.45 1.17 -2.35", "Ru 0.71 -3.57 -2.35"]}}, "lone_adatom": {"binding_against_the_free_atom_eV": {"r²SCAN+rVV10": 8.05, "RPBE": 7.21, "PBEsol": 8.62}, "in_r²SCAN+rVV10": {"each_atom's_nearest_in_the_slab_ang": ["Ru 2.38, Ru 2.38, Ru 2.39"], "heights_over_the_clean_slab's_highest_atom_but_H_ang": [1.79], "largest_move_of_a_slab_atom_but_H_ang": 0.13, "bader_charge_e": 0.88, "atoms'_Hirshfeld_moments_muB": [0.0], "moment_of_the_cell_muB": 0.0, "work_function_eV": 4.35}}, "free_atom's_unpaired_electrons": {"r²SCAN+rVV10": 3.0, "RPBE": 3.0, "PBEsol": 3.0}, "bulk_metal_cohesive_energy_eV": {"r²SCAN+rVV10": 8.31, "RPBE": 7.48, "PBEsol": 8.93}, "clean_slab_in_r²SCAN+rVV10": {"work_function_eV": 5.15}, "other_runs": "Those of the lone adatom, the clean slab and the other references are in this pair's record of two atoms, and each smaller cluster's in its own.", "notes_on_the_results": {"doubts": ["The program questioned the state or energy of the heaped cluster in r²SCAN+rVV10 (unconfirmed_state)."]}, "run_times": ["search for a cluster's structures on the learned potential PET-MAD-S v1.6.0 (69 atoms): 537 s on 8 vCPUs (AMD EPYC).", "search for a cluster's structures on the learned potential PET-OMat-S v1.0.0 (69 atoms): 328 s on 8 vCPUs (AMD EPYC).", "r²SCAN+rVV10 points of a first look at a cluster (first steps chosen on PET-MAD-S v1.6.0, corrected to them), in the DFT code, 7 runs (69 atoms): 131 to 165 s each on 8 vCPUs (AMD EPYC, Intel Xeon).", "r²SCAN+rVV10 points of a first look at a cluster (first steps chosen on PET-OMat-S v1.0.0, corrected to them), in the DFT code, 3 runs (69 atoms): 146 to 166 s each on 8 vCPUs (AMD EPYC, Intel Xeon).", "r²SCAN+rVV10 points that relax a cluster (first steps chosen on PET-MAD-S v1.6.0, corrected to them), in the DFT code (69 atoms): 175 s on 8 vCPUs (Intel Xeon).", "r²SCAN+rVV10 points that relax a cluster (first steps chosen on PET-OMat-S v1.0.0, corrected to them), in the DFT code, 2 runs (69 atoms): 163 to 267 s each on 8 vCPUs (Intel Xeon).", "r²SCAN+rVV10 points that relax a cluster, with the search for lower states (first steps chosen on PET-MAD-S v1.6.0, corrected to them), in the DFT code (69 atoms): 1,437 s on 16 vCPUs (AMD EPYC).", "r²SCAN+rVV10 points that relax a cluster, with the search for lower states (first steps chosen on PET-OMat-S v1.0.0, corrected to them), in the DFT code (69 atoms): 4,719 s on 16 vCPUs (AMD EPYC).", "RPBE points that relax a cluster, with the search for lower states (first steps chosen on PET-MAD-S v1.6.0, corrected to them), in the DFT code (69 atoms): 498 s on 16 vCPUs (AMD EPYC).", "PBEsol points that relax a cluster, with the search for lower states (first steps chosen on PET-MAD-S v1.6.0, corrected to them), in the DFT code (69 atoms): 419 s on 16 vCPUs (AMD EPYC).", "r²SCAN+rVV10 single points of a cluster lifted off its slab, with the search for lower states, in the DFT code, 2 runs (5 atoms): 533 to 670 s each on 8 vCPUs (AMD EPYC).", "RPBE points that relax a cluster, with the search for lower states (first steps chosen on PET-OMat-S v1.0.0, corrected to them), in the DFT code (69 atoms): 574 s on 16 vCPUs (AMD EPYC).", "PBEsol points that relax a cluster, with the search for lower states (first steps chosen on PET-OMat-S v1.0.0, corrected to them), in the DFT code (69 atoms): 447 s on 16 vCPUs (AMD EPYC)."]}